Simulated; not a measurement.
{"material": "Pnma LaYO₃(100) on P-4m2 AlGaAs₂(001) [zincblende (100)]", "family": "junctions of semiconductors and insulators", "design": {"substrate": "AlGaAs2", "film": "LaYO3", "fit": 1}, "method": "One abrupt interface between two stoichiometric slabs in vacuum, at 0 K, with the film strained to the substrate. Indices are on the axes of each space group's standard setting. Each crystal was relaxed beforehand in r²SCAN+rVV10 in VASP. The learned potential PET-MAD ranked its faces and endings, and with D3 chose the arrangement, and but for magnetic metals and some other magnets set the film's thinning and inner displacements and each slab's far face, which DFT holds as they are. r²SCAN+rVV10 in our DFT code (PAW, 480 eV, dipole correction) relaxed up to 6 Å on each side of the interface, and the same atoms of each slab alone, for up to three pairs of endings. The values are those of the pair with the highest work of separation less the cost of its two cuts, which is the potential's less what the bare slabs gain in DFT. A further search with PET-MAD and D3 then tried AlGaAs₂(001) with endings that keep alternate atoms of a plane, as on a chessboard. Its best pair of endings was relaxed in the same way, with its next if that was within 0.5 J/m², unless the potential put them over 1.5 J/m² behind the first search's best. They're ranked against single points of the first search's leading pair on that build, whose relaxed bare film they use where they share it. In that ranking the cuts' costs are from the bare slabs' DFT energies, with the potential's allowance for one face of a slab having relaxed more than the other. Any lead of under 0.4 J/m² then counts as a tie, as does one against a further pair that rests on the cost of a slab whose two faces are unlike. Band edges are those of the unstrained bulk crystals in HSE06, plus any spin–orbit shift, lined up by the atoms' potentials in each slab's middle, and followed to the interface along any field there. The spin–orbit shifts of AlGaAs₂ and LaYO₃ are from r²SCAN in VASP.", "check_against_measurements": {"summary": "The valence offsets were compared with published measurements on 103 pairs, whatever face was measured, and the conduction offsets on 40, many of them derived from measured gaps. They were 0.91 and 0.93 eV off (root mean square). Half of the valence offsets were within 0.38 eV, but 19 missed by over 1 eV, and the worst by 3.9 eV. Sorted afterwards, those with a face that is said to be made neutral by a partly filled plane, or with a warning of a field, did no better than predicting no change, and those with a gap of over 6 eV were about 1.2 eV off. The work and the dipole are unchecked. About a fifth of the library was added after this comparison: most of its magnets, ordered alloys and semimetals, every crystal of over 24 atoms, and those with Pr, Nd or a noble gas.", "properties": {"valence offset": {"bar": "missed, with a mean error in a change of 0.92 eV, against a bar of 0.35 and 1.76 for predicting no change", "least_change_taken_as_resolved": "0.95 eV"}, "conduction offset": {"bar": "missed, with a mean error in a change of 0.70 eV, against a bar of 0.35 and 1.42 for predicting no change", "least_change_taken_as_resolved": "0.95 eV"}}}, "warnings": ["Under this face, AlGaAs₂'s ordered cell has planes with unlike shares of Ga and Al, where a random alloy's are alike. So its bare levels and the values belong to this ordering and ending, and needn't be the alloy's.", "AlGaAs₂ is a small ordered cell, which stands for a crystal whose mixed atoms are usually disordered. Its gap and band edges may differ from a random one's by a few tenths of an eV.", "Nothing tests how far the two crystals would react in time, or whether this interface could be grown. Other faces, endings or oxygen contents can give very different values."], "caution": "Some of these results are doubtful; see the notes after them.", "substrate": {"formula": "AlGaAs2", "space_group": "P-4m2", "lattice_lengths_A": [3.996, 3.996, 5.672], "face": "(001)", "cells_in_the_ending": 2, "outer_planes_before_relaxing": "Al, As₂ at 1.4 Å, Ga₂ at 2.8 Å", "on_the_relaxed_bare_face": "each element's outermost atom lies at a depth of 0.0 Å for Al, 0.0 Å for As and 1.5 Å for Ga", "hse06_gap_eV": 1.75, "r2scan_rvv10_gap_without_spin_orbit_coupling_eV": 1.46, "spin_orbit_coupling_included": true, "bare_ionisation_energy_eV": 5.23, "bare_electron_affinity_eV": 3.48}, "film": {"formula": "LaYO3", "space_group": "Pnma", "lattice_lengths_A": [6.075, 8.487, 5.868], "face": "(100)", "cells_in_the_ending": 1, "outer_planes_before_relaxing": "O₂, LaO at 0.8 Å, Y₂ at 1.2 Å, LaO at 1.5 Å", "on_the_relaxed_bare_face": "each element's outermost atom lies at a depth of 0.0 Å for O, 0.6 Å for La and 0.8 Å for Y", "note": "The lattice lengths are the unstrained crystal's, and the bare levels the strained film's.", "hse06_gap_eV": 6.29, "r2scan_rvv10_gap_without_spin_orbit_coupling_eV": 5.0, "spin_orbit_coupling_included": true, "bare_ionisation_energy_eV": 6.52, "bare_electron_affinity_eV": 0.23}, "fit": "2 cells of LaYO₃(100) on 6 of AlGaAs₂(001), with [001] along [110], in 95.8 Å² and 216 atoms; the film is strained by −0.1% and −3.7% in the plane and +1.7% along its normal", "values": {"valence_offset_eV": -3.34, "conduction_offset_eV": 1.21, "work_of_separation_J_per_m2": 1.46, "shortest_distance_across_A": 1.77, "interface_dipole_eV": -2.05, "alignment": "straddling (type I), with the lower conduction edge in AlGaAs₂ and the higher valence edge in AlGaAs₂"}, "standard_errors": {"work_of_separation_J_per_m2": 0.2, "valence_offset_eV": 0.13, "conduction_offset_eV": 0.13, "interface_dipole_eV": 0.17, "shortest_distance_across_A": 0.05}, "definitions": {"valence_offset_eV": "The film's valence edge less the substrate's.", "conduction_offset_eV": "The film's conduction edge less the substrate's.", "work_of_separation_J_per_m2": "The energy to part the interface into two relaxed slabs, with the film still strained.", "shortest_distance_across_A": "The shortest distance between an atom of the substrate and one of the film.", "interface_dipole_eV": "How far joining raises the film's levels against the substrate's, from where a common vacuum level puts them.", "standard_errors": "Rough allowances for tied endings, a field in a slab, charge in r²SCAN's bands or a semimetal's gap on the k-mesh. They aren't statistical, and leave out the method's own error."}, "search": ["the learned potential PET-MAD, with D3's dispersion, relaxed 32 placings in its first search and 30 more in its further one, and has a work of separation of 1.55 J/m² for the reported placing", "AlGaAs₂(001) is made neutral by a partly filled outer plane, and ends, before relaxing and in 2 cells of its face, in Al, As₂ at 1.4 Å, Ga₂ at 2.8 Å", "LaYO₃ ends, before relaxing and in one cell of its face, in O₂, LaO at 0.8 Å, Y₂ at 1.2 Å, LaO at 1.5 Å", "AlGaAs₂'s indices are on its ordered cell's axes, and its (001) is the (100) face of its parent zincblende"], "other_endings": null, "bonding": "shortest distance across 1.77 Å (O–Al, the film's atom first); contacts within 1.17 times their covalent radii and 0.7 Å of both atoms' shortest: O–Al 4.2 per nm² at 1.77–1.88 Å, Y–As 3.1 per nm² at 3.08–3.54 Å, La–As 3.1 per nm² at 3.11–3.71 Å", "structure": {"cell_A": [[3.996, 3.996, 0.0], [-11.988, 11.988, 0.0], [0.0, 0.0, 53.76]], "symbols": "Al As As Ga Ga As As Al Al As As Ga Ga As As Al Al As As Ga Ga As As Al Al As As Ga Ga As As Al Al As As Ga Ga As As Al Al As As Ga Ga As As Al Al As As Ga Ga As As Al Al As As Ga Ga As As Al Al As As Ga Ga As As Al Al As As Ga Ga As As Al Al As As Ga Ga As As Al Al As As Ga Ga As As Al O O O La Y Y La O O O O O O La Y Y La O O O O O O La Y Y La O O O O O O La Y Y La O O O O O O La Y Y La O O O O O O La Y Y La O O O O O O La Y Y La O O O O O O La Y Y La O O O O O O La Y Y La O O O O O O La Y Y La O O O O O O La Y Y La O O O O O O La Y Y La O O O", "substrate_atoms": 96, "positions_from_the_learned_potential_A": [[-2.0, 6.0, 7.23], [2.0, 4.31, 7.18], [-2.0, 3.7, 7.18], [0.0, 0.0, 8.68], [0.0, 4.0, 8.68], [-0.01, 6.0, 10.14], [0.01, 2.0, 10.14], [-2.0, 5.99, 11.55], [-2.0, 2.0, 11.55], [2.0, 4.0, 12.96], [-2.0, 4.0, 12.96], [0.0, 0.0, 14.38], [-0.0, 4.0, 14.38], [-0.0, 5.99, 15.8], [-0.0, 2.0, 15.8], [-2.0, 5.99, 17.22], [-2.0, 2.0, 17.22], [2.0, 4.0, 18.63], [-2.0, 4.0, 18.63], [0.0, 0.0, 20.05], [-0.0, 4.0, 20.05], [-0.0, 5.99, 21.48], [-0.0, 2.0, 21.48], [-1.99, 6.01, 22.92], [-2.01, 2.06, 22.88], [1.98, 4.03, 24.21], [-2.04, 4.01, 24.37], [3.98, 3.99, 25.6], [0.02, 3.99, 25.69], [-0.12, 5.91, 27.32], [0.46, 1.94, 27.04], [2.23, 5.75, 27.72], [-5.99, 10.0, 7.23], [-2.0, 8.3, 7.18], [-5.99, 7.69, 7.18], [-4.0, 4.0, 8.68], [-3.99, 8.0, 8.68], [-4.0, 9.99, 10.14], [-3.99, 6.0, 10.14], [-5.99, 9.99, 11.55], [-5.99, 5.99, 11.55], [-2.0, 7.99, 12.96], [-5.99, 7.99, 12.96], [-4.0, 4.0, 14.38], [-4.0, 7.99, 14.38], [-4.0, 9.99, 15.8], [-4.0, 5.99, 15.8], [-5.99, 9.99, 17.22], [-5.99, 5.99, 17.22], [-2.0, 7.99, 18.63], [-5.99, 7.99, 18.63], [-4.0, 4.0, 20.05], [-4.0, 7.99, 20.05], [-4.0, 9.99, 21.48], [-4.0, 5.99, 21.48], [-6.0, 9.97, 22.9], [-6.0, 6.01, 22.89], [-1.93, 8.02, 24.31], [-6.04, 7.99, 24.32], [-4.02, 4.11, 25.9], [-3.97, 8.02, 25.65], [-4.27, 9.91, 27.12], [-3.84, 6.22, 27.26], [-6.14, 6.23, 28.18], [2.0, 2.01, 7.23], [-5.99, 12.3, 7.18], [-9.99, 11.69, 7.18], [-7.99, 8.0, 8.68], [-7.99, 11.99, 8.68], [-8.0, 13.99, 10.14], [-7.98, 9.99, 10.14], [-9.99, 13.99, 11.55], [-9.99, 9.99, 11.55], [-5.99, 11.99, 12.96], [-9.99, 11.99, 12.96], [-7.99, 7.99, 14.38], [-7.99, 11.99, 14.38], [-7.99, 13.99, 15.8], [-7.99, 9.99, 15.8], [-9.99, 13.99, 17.22], [-9.99, 9.99, 17.22], [-5.99, 11.99, 18.63], [-9.99, 11.99, 18.63], [-7.99, 7.99, 20.05], [-7.99, 11.99, 20.05], [-7.99, 13.99, 21.48], [-7.99, 9.99, 21.48], [-9.99, 13.97, 22.87], [-5.99, 13.95, 22.85], [-5.96, 11.99, 24.29], [-9.97, 11.93, 24.22], [-4.03, 11.98, 25.84], [-7.97, 12.01, 25.66], [-8.38, 13.96, 27.07], [-7.91, 10.11, 27.26], [-10.23, 10.65, 27.71], [0.3, 4.07, 46.58], [-2.51, 6.89, 46.58], [-3.05, 3.53, 46.1], [2.37, 2.97, 45.99], [-3.96, 5.5, 45.7], [-1.09, 2.63, 45.7], [-0.61, 5.97, 45.55], [0.79, 1.38, 45.56], [2.18, 4.85, 44.49], [-7.73, 14.76, 44.5], [-0.79, 3.59, 43.82], [-3.0, 5.8, 43.82], [-0.09, 6.5, 43.1], [0.29, 0.88, 43.05], [-2.09, 7.48, 42.68], [0.9, 4.5, 42.69], [-2.53, 4.06, 42.29], [1.89, 2.48, 42.35], [2.56, 5.29, 41.46], [-7.27, 15.14, 41.47], [-0.29, 4.16, 40.79], [-2.44, 6.3, 40.79], [-3.12, 3.46, 39.95], [2.47, 3.06, 39.93], [-4.11, 5.47, 39.58], [-1.11, 2.48, 39.58], [-0.69, 5.89, 39.23], [0.9, 1.49, 39.21], [2.06, 4.8, 38.38], [-7.78, 14.65, 38.37], [-0.78, 3.66, 37.7], [-2.93, 5.8, 37.69], [-0.1, 6.49, 36.86], [0.31, 0.9, 36.84], [-2.11, 7.47, 36.49], [0.89, 4.48, 36.5], [-2.53, 4.06, 36.14], [1.87, 2.46, 36.12], [2.56, 5.29, 35.29], [-7.27, 15.14, 35.29], [-0.29, 4.16, 34.61], [-2.44, 6.3, 34.61], [-3.11, 3.44, 33.81], [2.47, 3.07, 33.74], [-4.1, 5.4, 33.48], [-1.12, 2.5, 33.39], [-0.72, 5.93, 33.07], [0.86, 1.51, 32.96], [1.88, 4.82, 32.28], [-7.7, 14.72, 32.05], [-0.93, 3.73, 31.46], [-3.11, 5.75, 31.46], [-0.23, 6.48, 30.72], [0.38, 0.95, 30.59], [-2.26, 7.46, 30.3], [0.84, 4.45, 30.41], [-2.83, 4.03, 29.95], [1.92, 2.55, 30.25], [-1.63, 1.8, 29.48], [-10.48, 11.14, 29.4], [-5.69, 10.07, 46.58], [-8.51, 12.88, 46.58], [-9.05, 9.52, 46.1], [-3.62, 8.96, 45.99], [-9.95, 11.49, 45.7], [-7.08, 8.62, 45.7], [-6.61, 11.97, 45.55], [-5.2, 7.38, 45.56], [-3.82, 10.85, 44.49], [-1.74, 8.76, 44.5], [-6.78, 9.58, 43.82], [-8.99, 11.8, 43.82], [-6.09, 12.49, 43.1], [-5.71, 6.87, 43.05], [-8.08, 13.48, 42.68], [-5.1, 10.49, 42.69], [-8.53, 10.05, 42.29], [-4.1, 8.48, 42.35], [-3.43, 11.28, 41.46], [-1.28, 9.15, 41.47], [-6.28, 10.15, 40.79], [-8.43, 12.29, 40.79], [-9.12, 9.46, 39.95], [-3.53, 9.06, 39.93], [-10.1, 11.47, 39.58], [-7.1, 8.47, 39.58], [-6.68, 11.88, 39.23], [-5.09, 7.49, 39.21], [-3.93, 10.79, 38.38], [-1.78, 8.66, 38.37], [-6.77, 9.65, 37.7], [-8.93, 11.79, 37.69], [-6.09, 12.48, 36.86], [-5.68, 6.89, 36.84], [-8.1, 13.47, 36.49], [-5.11, 10.47, 36.5], [-8.52, 10.05, 36.14], [-4.12, 8.46, 36.12], [-3.43, 11.28, 35.29], [-1.28, 9.15, 35.29], [-6.28, 10.15, 34.61], [-8.43, 12.29, 34.61], [-9.09, 9.51, 33.61], [-3.56, 9.04, 33.75], [-10.09, 11.52, 33.4], [-7.1, 8.48, 33.48], [-6.64, 11.84, 32.99], [-5.12, 7.42, 33.33], [-3.97, 10.92, 32.14], [-1.78, 8.43, 32.32], [-6.58, 9.68, 31.6], [-8.75, 11.89, 31.57], [-6.14, 12.33, 30.45], [-5.61, 6.86, 31.06], [-8.08, 13.55, 30.24], [-4.92, 10.39, 30.1], [-8.47, 9.88, 30.32], [-4.12, 8.46, 30.48], [-6.99, 7.4, 29.34], [-1.34, 9.15, 29.43]], "relaxed_positions_A": [[-2.0, 6.0, 7.23], [2.0, 4.31, 7.18], [-2.0, 3.7, 7.18], [0.0, 0.0, 8.68], [0.0, 4.0, 8.68], [-0.01, 6.0, 10.14], [0.01, 2.0, 10.14], [-2.0, 5.99, 11.55], [-2.0, 2.0, 11.55], [2.0, 4.0, 12.96], [-2.0, 4.0, 12.96], [0.0, 0.0, 14.38], [0.0, 4.0, 14.38], [0.0, 5.99, 15.8], [0.0, 2.0, 15.8], [-2.0, 5.99, 17.22], [-2.0, 2.0, 17.22], [2.0, 4.0, 18.63], [-2.0, 4.0, 18.63], [0.0, 0.0, 20.05], [0.0, 4.0, 20.05], [0.0, 5.99, 21.48], [0.0, 2.0, 21.48], [-1.99, 6.02, 22.92], [-2.0, 2.06, 22.88], [1.98, 4.03, 24.21], [-2.04, 4.01, 24.38], [3.98, 4.0, 25.59], [0.03, 3.98, 25.68], [-0.14, 5.88, 27.33], [0.43, 1.94, 27.04], [2.21, 5.71, 27.73], [-5.99, 10.0, 7.23], [-2.0, 8.3, 7.18], [-5.99, 7.69, 7.18], [-4.0, 4.0, 8.68], [-3.99, 8.0, 8.68], [-4.0, 9.99, 10.14], [-3.99, 6.0, 10.14], [-5.99, 9.99, 11.55], [-5.99, 5.99, 11.55], [-2.0, 7.99, 12.96], [-5.99, 7.99, 12.96], [-4.0, 4.0, 14.38], [-4.0, 7.99, 14.38], [-4.0, 9.99, 15.8], [-4.0, 5.99, 15.8], [-5.99, 9.99, 17.22], [-5.99, 5.99, 17.22], [-2.0, 7.99, 18.63], [-5.99, 7.99, 18.63], [-4.0, 4.0, 20.05], [-4.0, 7.99, 20.05], [-4.0, 9.99, 21.48], [-4.0, 5.99, 21.48], [-5.99, 9.97, 22.91], [-5.99, 6.01, 22.9], [-1.92, 8.03, 24.33], [-6.04, 7.98, 24.34], [-4.01, 4.12, 25.92], [-3.96, 8.02, 25.65], [-4.27, 9.9, 27.13], [-3.83, 6.23, 27.29], [-6.14, 6.26, 28.18], [2.0, 2.01, 7.23], [-5.99, 12.3, 7.18], [-9.99, 11.69, 7.18], [-7.99, 8.0, 8.68], [-7.99, 11.99, 8.68], [-8.0, 13.99, 10.14], [-7.98, 9.99, 10.14], [-9.99, 13.99, 11.55], [-9.99, 9.99, 11.55], [-5.99, 11.99, 12.96], [-9.99, 11.99, 12.96], [-7.99, 7.99, 14.38], [-7.99, 11.99, 14.38], [-7.99, 13.99, 15.8], [-7.99, 9.99, 15.8], [-9.99, 13.99, 17.22], [-9.99, 9.99, 17.22], [-5.99, 11.99, 18.63], [-9.99, 11.99, 18.63], [-7.99, 7.99, 20.05], [-7.99, 11.99, 20.05], [-7.99, 13.99, 21.48], [-7.99, 9.99, 21.48], [-9.99, 13.97, 22.87], [-5.99, 13.94, 22.86], [-5.96, 11.99, 24.31], [-9.97, 11.94, 24.23], [-4.03, 11.98, 25.85], [-7.97, 12.01, 25.68], [-8.36, 13.98, 27.08], [-7.91, 10.11, 27.28], [-10.22, 10.67, 27.72], [0.29, 4.05, 46.6], [-2.52, 6.87, 46.6], [-3.06, 3.51, 46.11], [2.36, 2.94, 46.01], [-3.97, 5.47, 45.72], [-1.1, 2.61, 45.72], [-0.62, 5.95, 45.57], [0.78, 1.36, 45.58], [2.17, 4.83, 44.51], [-7.74, 14.74, 44.51], [-0.8, 3.57, 43.84], [-3.01, 5.78, 43.84], [-0.1, 6.47, 43.12], [0.27, 0.86, 43.07], [-2.1, 7.46, 42.7], [0.88, 4.48, 42.71], [-2.55, 4.04, 42.31], [1.88, 2.46, 42.37], [2.55, 5.27, 41.48], [-7.29, 15.12, 41.48], [-0.3, 4.14, 40.81], [-2.45, 6.27, 40.8], [-3.13, 3.44, 39.97], [2.46, 3.04, 39.95], [-4.12, 5.45, 39.6], [-1.12, 2.46, 39.6], [-0.7, 5.87, 39.25], [0.89, 1.47, 39.23], [2.05, 4.78, 38.4], [-7.79, 14.63, 38.39], [-0.79, 3.64, 37.72], [-2.94, 5.77, 37.71], [-0.11, 6.47, 36.88], [0.3, 0.87, 36.86], [-2.12, 7.45, 36.51], [0.88, 4.46, 36.51], [-2.54, 4.04, 36.16], [1.86, 2.44, 36.14], [2.55, 5.27, 35.3], [-7.29, 15.12, 35.31], [-0.3, 4.14, 34.63], [-2.45, 6.27, 34.63], [-3.13, 3.42, 33.83], [2.46, 3.04, 33.73], [-4.11, 5.38, 33.5], [-1.14, 2.48, 33.4], [-0.74, 5.9, 33.06], [0.85, 1.48, 33.0], [1.87, 4.81, 32.29], [-7.7, 14.66, 32.08], [-0.93, 3.7, 31.49], [-3.12, 5.74, 31.48], [-0.24, 6.47, 30.73], [0.37, 0.93, 30.62], [-2.28, 7.44, 30.28], [0.83, 4.43, 30.41], [-2.84, 4.02, 29.95], [1.93, 2.53, 30.3], [-1.63, 1.74, 29.49], [-10.48, 11.13, 29.42], [-5.7, 10.05, 46.6], [-8.52, 12.86, 46.6], [-9.06, 9.5, 46.11], [-3.63, 8.94, 46.01], [-9.96, 11.47, 45.72], [-7.09, 8.6, 45.72], [-6.62, 11.94, 45.57], [-5.21, 7.36, 45.58], [-3.83, 10.83, 44.51], [-1.75, 8.74, 44.51], [-6.79, 9.56, 43.84], [-9.0, 11.78, 43.84], [-6.1, 12.47, 43.12], [-5.72, 6.85, 43.07], [-8.09, 13.46, 42.7], [-5.11, 10.47, 42.71], [-8.54, 10.03, 42.31], [-4.12, 8.45, 42.37], [-3.44, 11.26, 41.48], [-1.29, 9.13, 41.48], [-6.3, 10.13, 40.81], [-8.44, 12.27, 40.8], [-9.13, 9.43, 39.97], [-3.54, 9.03, 39.95], [-10.11, 11.45, 39.6], [-7.11, 8.45, 39.6], [-6.69, 11.86, 39.25], [-5.1, 7.47, 39.23], [-3.94, 10.77, 38.4], [-1.79, 8.64, 38.39], [-6.79, 9.63, 37.72], [-8.94, 11.77, 37.71], [-6.1, 12.46, 36.88], [-5.7, 6.87, 36.86], [-8.11, 13.45, 36.51], [-5.12, 10.45, 36.51], [-8.53, 10.03, 36.16], [-4.13, 8.44, 36.14], [-3.44, 11.26, 35.3], [-1.29, 9.13, 35.31], [-6.3, 10.13, 34.63], [-8.44, 12.27, 34.63], [-9.11, 9.48, 33.66], [-3.57, 9.02, 33.73], [-10.09, 11.49, 33.41], [-7.12, 8.46, 33.5], [-6.65, 11.82, 32.98], [-5.15, 7.39, 33.36], [-3.99, 10.92, 32.16], [-1.77, 8.41, 32.33], [-6.58, 9.64, 31.62], [-8.76, 11.87, 31.6], [-6.15, 12.29, 30.47], [-5.63, 6.86, 31.08], [-8.09, 13.52, 30.23], [-4.93, 10.36, 30.1], [-8.46, 9.84, 30.33], [-4.11, 8.47, 30.59], [-7.01, 7.43, 29.37], [-1.39, 9.15, 29.44]], "largest_force_eV_per_A": 0.013}, "notes_on_the_results": {"warnings": ["AlGaAs₂'s bare levels, and so the dipole, are those of its partly filled plane, and may be far from a real surface's. So may the line-up, where the crystals hardly bond.", "Alone, the slab of AlGaAs₂ has rearranged, moving an atom of Al by 1.3 Å. Its bare levels are that slab's, and the work is measured against it.", "Another arrangement ties with the reported one, so its values could have come first.", "The comparison with measurements was made on an earlier build than this pair's runs, and wasn't repeated on theirs.", "The comparison with measurements had no search of the whole zone, and took every spin–orbit shift from r²SCAN, so it doesn't test how the edges of LaYO₃ are found here."], "why_null": "Values of other_endings that aren't known to be sound are left out."}, "run_times": ["structure search with the learned potential PET-MAD and D3 (216 atoms): 325 s on 16 vCPUs (AMD EPYC).", "r²SCAN+rVV10 potentials and edges of a bulk crystal in our DFT code, 2 runs (4 to 20 atoms): 7 to 8 s each on 16 vCPUs (AMD EPYC, Intel Xeon).", "HSE06 band edges of a bulk crystal in our DFT code (4 atoms): 9 s on 16 vCPUs (AMD EPYC).", "HSE06 band edges of a bulk crystal in our DFT code (20 atoms): 29 s on 60 vCPUs (AMD EPYC).", "r²SCAN+rVV10 relaxation of a slab in our DFT code, 3 runs (96 to 216 atoms): 175 to 1,351 s each on 16 vCPUs (AMD EPYC, Intel Xeon).", "r²SCAN+rVV10 single point of a slab in our DFT code, 3 runs (96 to 216 atoms): 92 to 987 s each on 16 vCPUs (AMD EPYC, Intel Xeon).", "structure search with the learned potential PET-MAD and D3 (216 atoms): 432 s on 16 vCPUs (Intel Xeon).", "r²SCAN+rVV10 single point of a slab in our DFT code, 3 runs (216 atoms): 234 to 255 s each on 32 vCPUs (AMD EPYC).", "r²SCAN+rVV10 single point of a slab in our DFT code, 3 runs (96 atoms): 105 to 227 s each on 8 vCPUs (AMD EPYC, Intel Xeon).", "r²SCAN+rVV10 single point of a slab in our DFT code (120 atoms): 74 s on 16 vCPUs (AMD EPYC).", "potentials and band edges of a bulk crystal in our DFT code, in r²SCAN+rVV10, 2 runs (4 to 20 atoms): 7 to 9 s each on 16 vCPUs (AMD EPYC, Intel Xeon).", "r²SCAN+rVV10 relaxation of a slab in our DFT code, 2 runs (216 atoms): 821 to 1,328 s each on 32 vCPUs (AMD EPYC, Intel Xeon).", "r²SCAN+rVV10 relaxation of a slab in our DFT code, 2 runs (96 atoms): 111 to 115 s each on 16 vCPUs (AMD EPYC, Intel Xeon).", "energies of bare slabs, with their faces cut and relaxed, in the learned potential PET-MAD with D3, 2 runs (96 atoms): 30 to 32 s each on 4 vCPUs (AMD EPYC).", "HSE06 band edges of AlGaAs₂, at listed points and over the zone, in our DFT code (4 atoms): 11 s on 16 vCPUs (AMD EPYC).", "HSE06 band edges of LaYO₃, at listed points and over the zone, in our DFT code (20 atoms): 23 s on 16 vCPUs (AMD EPYC)."]}